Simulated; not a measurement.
{"material": "P-6m2 MoP(0001) on P4₂/mnm MnO₂(110)", "family": "metals on semiconductors and insulators", "design": {"substrate": "MnO2", "film": "MoP", "fit": 1}, "method": "One abrupt interface between two stoichiometric slabs in vacuum, at 0 K, with the film strained to the substrate. Indices are on the axes of each space group's standard setting. Each crystal was relaxed beforehand in r²SCAN+rVV10 in VASP. The learned potential PET-MAD ranked its faces and endings, and with D3 chose the arrangement, and but for magnetic metals and some other magnets set the film's thinning and inner displacements and each slab's far face, which DFT holds as they are. r²SCAN+rVV10 in our DFT code (PAW, 480 eV, dipole correction) relaxed up to 6 Å on each side of the interface, and the same atoms of each slab alone, for up to three pairs of endings. The values are those of the pair with the highest work of separation less the cost of its two cuts, which is the potential's less what the bare slabs gain in DFT. Band edges are those of the unstrained bulk crystals in HSE06, plus any spin–orbit shift from r²SCAN in VASP, lined up by the atoms' potentials in each slab's middle, and followed to the interface along any field there.", "check_against_measurements": {"summary": "The barriers were compared with published measurements on 249 pairs, whatever face was measured and with a pair's two barriers related by its measured gap, and were 0.45 eV off for electrons and 0.53 for holes (root mean square), with the largest misses on wide gaps. Their differences between two substrates under one metal beat predicting none, though for electrons only narrowly without the gaps of over 5 eV, but those between two metals on one substrate didn't: they were 0.44 eV off against 0.38, though 70% of those measured at 0.2 eV or more had the right sign. The works were compared with those of 62 pairs, mostly from liquid drops on ceramics or glass and then raised by 28% (the median by which the solid metals' calculated surface energies exceed their liquids' measured surface tensions), and were 0.76 J/m² too high on average, most of all on nitrides, SiC and diamond, and their differences were worse than predicting none (1.04 against 0.54 J/m²). The dipole is unchecked. Where two metals' barriers were calculated to differ by 0.65 eV or more, the measured difference was typically a third of that, so a ranking of metals is the calculation's, and may not hold in real contacts. The 25 electron barriers that were calculated at 0.6 eV or less, with 1.5 eV or more for holes, were 0.5 eV too low on average. About a fifth of the library was added after this comparison: most of its magnets, ordered alloys and semimetals, every crystal of over 24 atoms, and those with Pr, Nd or a noble gas. Eleven electron barriers with those metals, seven of them Cr's, were then 0.77 eV off, or 0.43 without Cr on BN, which was 2.2 eV too low. Three more were stopped unfinished.", "properties": {"electron barrier": {"bar": "missed, with an error in a change of substrate of 0.63 eV, against a bar of 0.40 and 1.31 for predicting no change", "least_change_taken_as_resolved": "0.65 eV"}, "hole barrier": {"bar": "missed, with an error in a change of substrate of 0.80 eV, against a bar of 0.40 and 1.71 for predicting no change", "least_change_taken_as_resolved": "0.8 eV"}}, "failed": {"a barrier's change between two metals on one substrate": "an error of 0.44 eV, against a bar of 0.40 and 0.38 for predicting no change", "work of separation": "an error in a change of 1.04 J/m², against a bar of 0.45 and 0.54 for predicting no change"}}, "known_limit": "Against measurements of liquid metals on crystals with a gap, this method's works of separation did worse than predicting no change. They are those of ideal, clean faces, and can be many times the measured ones, above all on diamond, SiC and nitrides.", "warnings": ["HSE06 can miss a magnet's gap by over 1 eV. It makes those of iron(III)'s and chromium(III)'s oxides too wide, and those of manganese(II)'s compounds too narrow.", "Nothing tests how far the two crystals would react in time, or whether this interface could be grown. Other faces, endings or oxygen contents can give very different values."], "caution": "Some of these results are doubtful; see the notes after them.", "substrate": {"formula": "MnO2", "space_group": "P4_2/mnm", "lattice_lengths_A": [4.381, 4.381, 2.862], "face": "(110)", "cells_in_the_ending": 1, "outer_planes_before_relaxing": "O, Mn₂O₂ at 1.2 Å, O at 2.4 Å", "on_the_relaxed_bare_face": "each element's outermost atom lies at a depth of 0.0 Å for O and 1.1 Å for Mn", "space_group_note": "The group is that without the spins. The cell was relaxed in a magnetic order of lower symmetry.", "hse06_gap_eV": 1.77, "r2scan_rvv10_gap_without_spin_orbit_coupling_eV": 0.38, "spin_orbit_coupling_included": false, "bare_ionisation_energy_eV": 8.55, "bare_electron_affinity_eV": 6.78}, "film": {"formula": "MoP", "space_group": "P-6m2", "lattice_lengths_A": [3.229, 3.229, 3.18], "face": "(0001)", "cells_in_the_ending": 1, "outer_planes_before_relaxing": "Mo, P at 1.6 Å", "on_the_relaxed_bare_face": "each element's outermost atom lies at a depth of 0.0 Å for Mo and 1.4 Å for P", "note": "The lattice lengths are the unstrained crystal's, and the bare levels the strained film's.", "bare_work_function_eV": 4.22}, "fit": "4 cells of MoP(0001) on 2 of MnO₂(110), with [10-10] along [001], in 35.5 Å² and 116 atoms; the film is strained by +2.4% and −4.1% in the plane and +0.7% along its normal", "values": {"electron_barrier_eV": 0.15, "hole_barrier_eV": 1.63, "work_of_separation_J_per_m2": 3.7, "shortest_distance_across_A": 1.89, "interface_dipole_eV": -2.71}, "standard_errors": {"electron_barrier_eV": 0.2, "hole_barrier_eV": 0.2, "interface_dipole_eV": 0.2}, "definitions": {"electron_barrier_eV": "The substrate's conduction edge less the Fermi level.", "hole_barrier_eV": "The Fermi level less the substrate's valence edge.", "work_of_separation_J_per_m2": "The energy to part the interface into two relaxed slabs, with the film still strained.", "shortest_distance_across_A": "The shortest distance between an atom of the substrate and one of the film.", "interface_dipole_eV": "How far joining raises the film's levels against the substrate's, from where a common vacuum level puts them.", "standard_errors": "Rough allowances for tied endings, a field in a slab, charge in r²SCAN's bands or a semimetal's gap on the k-mesh. They aren't statistical, and leave out the method's own error."}, "search": ["the learned potential PET-MAD, with D3's dispersion, relaxed 32 placings of 2 pairs of endings, and has a work of separation of 2.34 J/m² for this one", "MnO₂ ends, before relaxing and in one cell of its face, in O, Mn₂O₂ at 1.2 Å, O at 2.4 Å", "MoP ends, before relaxing and in one cell of its face, in Mo, P at 1.6 Å", "the potential has no spin, and was given Ge in place of Mn"], "other_endings": ["in the same DFT with MoP ending in P, Mo at 1.6 Å, which ranks 1.06 J/m² behind: electron barrier 0.18 eV, hole barrier 1.59 eV, dipole −1.06 eV and work of separation 2.63 J/m², with a bare work function of 5.91 eV for MoP and P–O nearest across (its joined cell's furthest atom, of P, moved 0.18 Å; less sure, for charge in r²SCAN's own bands and states deep in a bare slab's gap)"], "bonding": "shortest distance across 1.89 Å (Mo–O, the film's atom first); contacts within 1.17 times their covalent radii and 0.7 Å of both atoms' shortest: Mo–O 14.1 per nm² at 1.89–2.23 Å, Mo–Mn 2.8 per nm² at 2.86 Å", "magnetism": ["bulk MnO₂ is antiferromagnetic, with 2.7 µB on Mn, which came lowest from 7 collinear starts in VASP's r²SCAN before it was relaxed, by 5 meV for each magnetic atom; longer and non-collinear orders weren't tried, and the real crystal's may differ", "in our DFT code's spheres, which differ from VASP's, its magnetic atoms nearest the interface have 2.5 to 3.0 µB on Mn, against 2.3 to 2.4 µB on Mn at the bare face; inside the slab they have 2.4 µB on Mn", "MnO₂'s cells are counted as magnetic ones, and its slab's moments needn't cancel", "with spins started as in the bulk, the joined cell has −0.5 µB, and its parts −0.3"], "moments_of_the_structures_atoms_bohr_magnetons": [0.13, 2.32, -2.44, -0.03, -0.03, 0.04, 0.02, 2.31, -2.41, -0.02, -0.02, 0.06, 0.06, 2.4, -2.4, -0.05, -0.05, 0.05, 0.05, 2.39, -2.4, -0.05, -0.05, 0.04, 0.05, 2.39, -2.41, -0.05, -0.05, 0.04, 0.05, 2.39, -2.36, -0.05, -0.05, -0.01, 0.06, 2.51, -2.85, -0.06, -0.06, 0.02, 0.13, 2.32, -2.44, -0.03, -0.03, 0.04, 0.02, 2.31, -2.41, -0.02, -0.02, 0.06, 0.06, 2.4, -2.4, -0.05, -0.05, 0.05, 0.05, 2.39, -2.4, -0.05, -0.05, 0.04, 0.05, 2.39, -2.41, -0.05, -0.05, 0.03, 0.04, 2.35, -2.35, -0.05, -0.05, -0.04, 0.08, 3.04, -2.95, 0.03, 0.03, -0.0, -0.03, -0.02, -0.0, -0.0, -0.0, -0.0, -0.01, -0.01, -0.03, -0.03, -0.0, -0.0, -0.0, -0.01, -0.01, 0.02, -0.03, -0.02, -0.0, 0.0, -0.0, 0.01, -0.0, 0.14, -0.03, -0.02, -0.0, 0.0, -0.0, 0.01, -0.0, 0.14], "structure": {"cell_A": [[5.725, 0.0, 0.0], [0.0, 6.195, 0.0], [0.0, 0.0, 48.0]], "symbols": "O Mn Mn O O O O Mn Mn O O O O Mn Mn O O O O Mn Mn O O O O Mn Mn O O O O Mn Mn O O O O Mn Mn O O O O Mn Mn O O O O Mn Mn O O O O Mn Mn O O O O Mn Mn O O O O Mn Mn O O O O Mn Mn O O O O Mn Mn O O O P Mo P Mo P Mo P Mo P Mo P Mo P Mo P Mo P Mo P Mo P Mo P Mo P Mo P Mo P Mo P Mo", "substrate_atoms": 84, "positions_from_the_learned_potential_A": [[1.43, 0.0, 6.84], [5.72, 6.19, 7.92], [1.43, 3.1, 8.24], [5.72, 4.24, 7.94], [0.0, 1.95, 7.94], [1.43, 6.19, 9.28], [1.43, 3.1, 10.03], [5.72, 3.1, 11.27], [1.43, 6.19, 11.16], [5.72, 1.22, 11.21], [5.72, 4.97, 11.22], [1.43, 3.1, 12.44], [1.43, 0.0, 13.11], [0.0, 0.0, 14.32], [1.43, 3.1, 14.32], [0.0, 4.31, 14.32], [0.0, 1.89, 14.32], [1.43, 0.0, 15.53], [1.43, 3.1, 16.21], [0.0, 3.1, 17.42], [1.43, 0.0, 17.42], [0.0, 1.21, 17.42], [0.0, 4.98, 17.42], [1.43, 3.1, 18.63], [1.43, 0.0, 19.31], [0.0, 0.0, 20.52], [1.43, 3.1, 20.52], [0.0, 4.31, 20.52], [0.0, 1.89, 20.52], [1.43, 0.0, 21.73], [1.43, 3.1, 22.4], [5.68, 3.1, 23.63], [1.43, 0.0, 23.59], [0.01, 1.19, 23.67], [0.01, 5.0, 23.67], [1.43, 3.1, 24.81], [1.43, 0.01, 25.64], [0.01, 0.0, 26.82], [1.43, 3.1, 26.56], [0.06, 4.29, 26.98], [0.07, 1.91, 26.99], [1.44, 0.0, 28.2], [4.29, 0.0, 6.84], [2.86, 6.19, 7.92], [4.29, 3.1, 8.24], [2.86, 4.24, 7.94], [2.86, 1.95, 7.94], [4.29, 6.19, 9.28], [4.29, 3.1, 10.03], [2.86, 3.1, 11.27], [4.29, 6.19, 11.16], [2.86, 1.22, 11.21], [2.86, 4.97, 11.22], [4.29, 3.1, 12.44], [4.29, 0.0, 13.11], [2.86, 0.0, 14.32], [4.29, 3.1, 14.32], [2.86, 4.31, 14.32], [2.86, 1.89, 14.32], [4.29, 0.0, 15.53], [4.29, 3.1, 16.21], [2.86, 3.1, 17.42], [4.29, 0.0, 17.42], [2.86, 1.21, 17.42], [2.86, 4.98, 17.42], [4.29, 3.1, 18.63], [4.29, 0.0, 19.31], [2.86, 0.0, 20.52], [4.29, 3.1, 20.52], [2.86, 4.31, 20.52], [2.86, 1.89, 20.52], [4.29, 0.0, 21.73], [4.29, 3.1, 22.4], [2.91, 3.1, 23.63], [4.3, 0.0, 23.64], [2.85, 1.19, 23.67], [2.85, 5.0, 23.68], [4.3, 3.1, 24.82], [4.3, 0.0, 25.61], [2.86, 0.0, 26.81], [4.29, 3.1, 27.57], [2.8, 4.29, 26.96], [2.8, 1.91, 26.96], [4.3, 0.0, 28.02], [0.35, 3.1, 41.16], [4.2, 3.11, 39.55], [0.36, 3.11, 37.96], [4.2, 3.11, 36.35], [0.36, 3.11, 34.73], [4.22, 3.11, 33.17], [0.45, 3.11, 31.38], [4.24, 3.11, 30.08], [0.35, 0.01, 41.16], [4.2, 0.01, 39.55], [0.36, 0.01, 37.96], [4.2, 0.01, 36.35], [0.36, 0.01, 34.74], [4.2, 0.01, 33.18], [0.34, 0.01, 31.52], [4.23, 0.01, 30.03], [3.22, 4.65, 41.16], [1.34, 4.65, 39.55], [3.22, 4.66, 37.96], [1.34, 4.66, 36.35], [3.22, 4.65, 34.74], [1.34, 4.65, 33.15], [3.22, 4.65, 31.5], [1.43, 4.86, 29.96], [3.22, 1.56, 41.16], [1.34, 1.56, 39.55], [3.22, 1.56, 37.96], [1.34, 1.56, 36.35], [3.22, 1.57, 34.74], [1.35, 1.57, 33.15], [3.22, 1.56, 31.5], [1.42, 1.36, 29.96]], "relaxed_positions_A": [[1.43, 0.0, 6.84], [5.72, 6.19, 7.92], [1.43, 3.1, 8.24], [5.72, 4.24, 7.94], [0.0, 1.95, 7.94], [1.43, 6.19, 9.28], [1.43, 3.1, 10.03], [5.72, 3.1, 11.27], [1.43, 6.19, 11.16], [5.72, 1.22, 11.21], [5.72, 4.97, 11.22], [1.43, 3.1, 12.44], [1.43, 0.0, 13.11], [0.0, 0.0, 14.32], [1.43, 3.1, 14.32], [0.0, 4.31, 14.32], [0.0, 1.89, 14.32], [1.43, 0.0, 15.53], [1.43, 3.1, 16.21], [0.0, 3.1, 17.42], [1.43, 0.0, 17.42], [0.0, 1.21, 17.42], [0.0, 4.98, 17.42], [1.43, 3.1, 18.63], [1.43, 0.0, 19.31], [0.0, 0.0, 20.52], [1.43, 3.1, 20.52], [0.0, 4.31, 20.52], [0.0, 1.89, 20.52], [1.43, 0.0, 21.73], [1.43, 3.1, 22.4], [5.72, 3.1, 23.63], [1.43, -0.0, 23.59], [0.0, 1.21, 23.62], [0.0, 4.98, 23.62], [1.44, 3.1, 24.89], [1.4, -0.0, 25.53], [-0.05, -0.0, 26.68], [1.28, 3.09, 26.84], [-0.13, 4.31, 26.93], [-0.13, 1.88, 26.94], [1.22, 0.0, 28.26], [4.29, 0.0, 6.84], [2.86, 6.19, 7.92], [4.29, 3.1, 8.24], [2.86, 4.24, 7.94], [2.86, 1.95, 7.94], [4.29, 6.19, 9.28], [4.29, 3.1, 10.03], [2.86, 3.1, 11.27], [4.29, 6.19, 11.16], [2.86, 1.22, 11.21], [2.86, 4.97, 11.22], [4.29, 3.1, 12.44], [4.29, 0.0, 13.11], [2.86, 0.0, 14.32], [4.29, 3.1, 14.32], [2.86, 4.31, 14.32], [2.86, 1.89, 14.32], [4.29, 0.0, 15.53], [4.29, 3.1, 16.21], [2.86, 3.1, 17.42], [4.29, 0.0, 17.42], [2.86, 1.21, 17.42], [2.86, 4.98, 17.42], [4.29, 3.1, 18.63], [4.29, 0.0, 19.31], [2.86, 0.0, 20.52], [4.29, 3.1, 20.52], [2.86, 4.31, 20.52], [2.86, 1.89, 20.52], [4.29, 0.0, 21.73], [4.29, 3.1, 22.4], [2.85, 3.1, 23.62], [4.3, -0.0, 23.59], [2.85, 1.21, 23.63], [2.85, 4.99, 23.63], [4.25, 3.1, 24.83], [4.31, -0.0, 25.45], [2.82, -0.0, 26.67], [4.15, 3.09, 26.79], [2.69, 4.29, 27.34], [2.69, 1.9, 27.34], [4.25, 0.0, 27.84], [0.84, 3.1, 40.74], [4.69, 3.1, 39.13], [0.85, 3.1, 37.53], [4.69, 3.1, 35.93], [0.84, 3.1, 34.32], [4.72, 3.1, 32.76], [0.87, 3.1, 30.88], [4.51, 3.1, 29.63], [0.84, -0.0, 40.74], [4.69, -0.0, 39.13], [0.85, 0.0, 37.53], [4.69, 0.0, 35.93], [0.85, 0.0, 34.32], [4.72, 0.0, 32.76], [0.86, 0.0, 31.07], [4.63, 0.0, 29.69], [3.7, 4.64, 40.74], [1.83, 4.65, 39.13], [3.71, 4.65, 37.53], [1.83, 4.65, 35.93], [3.7, 4.65, 34.33], [1.8, 4.63, 32.71], [3.71, 4.64, 31.15], [2.04, 4.64, 29.45], [3.7, 1.55, 40.74], [1.83, 1.55, 39.13], [3.71, 1.55, 37.53], [1.83, 1.55, 35.93], [3.7, 1.56, 34.33], [1.8, 1.57, 32.71], [3.71, 1.56, 31.15], [2.04, 1.56, 29.45]], "largest_force_eV_per_A": 0.541}, "notes_on_the_results": {"warnings": ["Alone, the slab of MnO₂ has states deep in its gap, as a face that isn't fully reconstructed does. Its bare levels, the dipole and the work may therefore be far from a real surface's, and so may the line-up where the crystals hardly bond.", "The Fermi level has reached r²SCAN's own conduction band, whose carriers hold it back, so the barriers are less sure. The edges are read just behind the relaxed atoms.", "Relaxation hadn't settled in the joined cell (0.54 eV/Å)."]}, "run_times": ["structure search with the learned potential PET-MAD and D3 (116 atoms): 285 s on 16 vCPUs (AMD EPYC).", "r²SCAN+rVV10 potentials and edges of a bulk crystal in our DFT code (6 atoms): 7 s on 16 vCPUs (AMD EPYC).", "HSE06 band edges of a bulk crystal in our DFT code (6 atoms): 12 s on 16 vCPUs (AMD EPYC).", "r²SCAN+rVV10 relaxation of a slab in our DFT code, 2 runs (116 atoms): 4,291 to 4,747 s each on 16 vCPUs (AMD EPYC).", "r²SCAN+rVV10 relaxation of a slab in our DFT code, 5 runs (32 to 116 atoms): 41 to 3,832 s each on 16 vCPUs (AMD EPYC).", "r²SCAN+rVV10 single point of a slab in our DFT code, 2 runs (116 atoms): 284 to 394 s each on 60 vCPUs (AMD EPYC, Intel Xeon).", "r²SCAN+rVV10 single point of a slab in our DFT code, 3 runs (32 to 84 atoms): 22 to 123 s each on 16 vCPUs (AMD EPYC, Intel Xeon)."]}